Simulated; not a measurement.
{"reaction": "WOCl4 + GeH4 → WH(O)Cl3 + GeH3Cl", "what": "Exchange of ligands in the gas: Cl on W changes places with H on the Ge of GeH4.", "about": "One reaction of two uncharged molecules in the gas. The first is a precursor for atomic layer or chemical vapour deposition, a fragment of one or the product of its earlier exchanges, and the other a co-reactant, etchant, by-product or radical that it may meet. Such reactions run where doses overlap, and are only analogues of those on a surface. The reaction was listed by rule, so the same pair may react faster in another way, and its molecules may never have been made. Each is taken as a monomer, though some, such as BH3 and many of Al's, dimerise. Formulas show which atoms are joined, and no multiple bonds.", "method": {"program": "PySCF 2.15.1, in Gaussian basis sets with density fitting. Elements beyond Kr have scalar-relativistic core potentials, and lighter ones no relativity.", "search": "The learned potential OrbMol-v2 searched each molecule's shapes, conformers and spins. It sought the path from random guesses with the bonds half made, and by drawing the free molecules together, and followed each saddle down on both sides. Isomers of one complex are taken to interconvert freely.", "structures": "The lowest few forms of each molecule and the lowest path's saddles were relaxed in ωB97X-D3(BJ), in def2-TZVP with def2-SVP on C and H. So were that path's intermediates, and the reactants' complex and the deepest one where the potential binds them by over 34 kJ/mol, in one whole spin. That functional also gave the harmonic vibrations (by finite differences), the dipoles, the Mayer bond orders and the Hirshfeld charges, whose free atoms are spherical, spin-restricted Hartree–Fock ones.", "energies": "Single points on those structures in def2-TZVPD, with no counterpoise correction. ωB97M-V is the main method, and each molecule has the spin that is lowest in it. Open shells are unrestricted, and so is a singlet saddle, pair's complex or molecule with a partly filled d shell, where ωB97X-D3(BJ) finds that lower. Those states were tested for stability only in that functional, from which the others start. The d⁰ molecules of Cr, Ru and Os were tested too, unless a doubt says otherwise, but are taken as open shells only where all four functionals prefer that by 8 kJ/mol or more, since exact exchange favours it. Other singlet molecules are restricted and untested. r²SCAN has no exact exchange, and usually puts barriers too low. Spin–orbit coupling is left out, but for the levels of free O, OH and halogen atoms, which are from separate first-order PBE0 runs in our DFT code.", "CCSD(T)": "On restricted Hartree–Fock orbitals with a frozen core, in def2-TZVPP, plus MP2's change on going to def2-QZVPP. It isn't extrapolated to a complete basis. Transition metals' outer s and p shells, and the d shells of Ga to Br and In to I, are correlated in these valence bases with no counterpoise correction, which overbinds their saddles and complexes (by up to 26 kJ/mol, or 39%, in a few tests in MP2).", "thermal_terms": "Ideal gases at 1 bar, of rigid rotors with unscaled harmonic vibrations, each in one conformer. The entropy of modes under about 100 cm⁻¹ is damped by Grimme's formula. All the methods share these terms.", "rates": "Transition-state theory from the free reactants over each saddle, with Eckart's tunnelling. That is in series with their meeting, as hard spheres 5 Å across, and with the products' parting, by detailed balance with such a meeting (or for a single product, with its falling apart at kT/h). They're forward rates, in the limit of high pressure, with any complex in a steady state. An error of 10 kJ/mol changes one eightfold at 300 °C. The shared entropies' error can be tenfold too, and isn't in the spread."}, "known_errors": ["Against measurements on small molecules, ωB97M-V missed three of our five marks. Its reaction enthalpies are off by 7 kJ/mol on average (8%) in 27 cases with no transition metal, which passed, and by 20 (24%) in 14 with one, which missed. Its 16 rates of abstraction are off threefold on average, which passed. Its 12 other rates are off twentyfold, and their changes between like cases by 106%, which missed. The worst are its only two of transition metals: Ti(NMe2)4 with NH3 is ten million times too slow, for no known reason, and Fe(CO)4 with H2, which changes spin, 20,000 times too fast. Its 20 activation energies are off by 7 kJ/mol (42%), which missed. In that order CCSD(T), which lacks that Ti case, is off by 6%, 16%, elevenfold, eightfold and 21%. Four more cases have no calculated rate. Nearly all the rates are of silanes and germanes, and none is of Mo, W, Ru, Rh or Ir, nor of an exchange between centres, a silylation, an addition to an oxo or a transfer of O.", "In 47 random cases with a rate, most of them small, a separate search from other random starts gave one over ten times higher in 1 (2%), by 300,000 times, and over ten times lower in 2.", "DFT refines only the potential's lowest saddle for a stage, unless that fails. "], "molecules": {"WOCl4": {"spin": "singlet", "reacting_bonds": ["W–Cl 2.28 Å, order 1.10"], "charges_e": ["W +0.69"], "dipole_D": 0.46, "symmetry_number": 4}, "GeH4": {"spin": "singlet", "reacting_bonds": ["Ge–H 1.53 Å, order 0.96"], "charges_e": ["Ge +0.24"], "dipole_D": 0.0, "symmetry_number": 12}, "WH(O)Cl3": {"spin": "singlet", "reacting_bonds": ["W–H 1.69 Å, order 0.91"], "charges_e": ["W +0.64"], "dipole_D": 0.66, "symmetry_number": 1}, "GeH3Cl": {"spin": "singlet", "reacting_bonds": ["Ge–Cl 2.15 Å, order 1.01"], "charges_e": ["Ge +0.33"], "dipole_D": 2.04, "symmetry_number": 3}}, "reaction_enthalpy_at_298_K_kJ_mol": {"ωB97M-V": 4.9, "PW6B95-D3(BJ)": 13.7, "PBE0-D3(BJ)": 12.0, "r²SCAN-D4": 22.1, "CCSD(T)": 12.4, "range": "17.2 kJ/mol, 132% of their mean size", "signs": "agree"}, "of_which_zero_point_kJ_mol": 4.1, "reaction_entropy_at_298_K_J_mol_K": 32.7, "ωB97M-V_reaction_free_energy_at_1_bar_kJ_mol": {"100 °C": -7.5, "200 °C": -10.9, "300 °C": -14.3, "400 °C": -17.8}, "paths": [{"whole_spin": "singlet", "tries": 192, "path": "The lowest found. A lower one may exist.", "stages": [{"saddle_between": "the reactants' complex and the products' complex, by descents in DFT", "imaginary_mode_cm-1": "206i", "enthalpy_over_the_free_reactants_at_298_K_kJ_mol": {"ωB97M-V": 90.3, "PW6B95-D3(BJ)": 86.2, "PBE0-D3(BJ)": 87.6, "r²SCAN-D4": 96.7, "CCSD(T)": 89.3, "range": "10.5 kJ/mol, 12% of their mean size", "signs": "agree"}, "of_which_zero_point_kJ_mol": 7.1, "entropy_at_298_K_J_mol_K": -141.8, "parting": ["W–Cl 2.57 Å, order 0.55", "Ge–H 1.78 Å, order 0.35"], "forming": ["W–H 1.79 Å, order 0.52", "Ge–Cl 2.55 Å, order 0.44"], "other_bonds_between_the_two": ["W–Ge 3.20 Å, order 0.17"], "charge_on_the_first_reactants_atoms_e": -0.13, "structure_Å": "W 0.00 0.00 0.00; Cl 2.20 -0.42 -0.40; Cl -2.27 -0.40 -0.14; Cl -0.03 2.26 -0.10; Cl -0.15 0.04 -2.56; O 0.07 -0.33 1.64; Ge -0.73 -2.37 -2.01; H -0.01 -1.71 -0.53; H -1.90 -2.08 -2.96; H -1.26 -3.37 -0.96; H 0.57 -2.85 -2.64"}]}], "rates": {"°C": [100, 200, 300, 400], "log10_rate_constant_cm3_per_molecule_and_s": {"ωB97M-V": [-26.5, -23.7, -21.8, -20.5], "PW6B95-D3(BJ)": [-25.9, -23.2, -21.4, -20.2], "PBE0-D3(BJ)": [-26.1, -23.4, -21.6, -20.3], "r²SCAN-D4": [-27.4, -24.4, -22.4, -21.0], "CCSD(T)": [-26.4, -23.6, -21.7, -20.4], "range": [1.5, 1.2, 1.0, 0.8]}, "ωB97M-V_log10_chance_per_collision": [-16.9, -14.2, -12.3, -11.0], "ωB97M-V_limited_at_300_°C_by": "a saddle", "ωB97M-V_tunnelling_factor_at_the_highest_saddle": [1.0, 1.0, 1.0, 1.0]}, "doubts": ["Some of these results are doubtful; see the notes after them."], "notes_on_the_results": {"doubts": ["On the potential the singlet saddle's descent towards the reactants stops in a strained form, about 36 kJ/mol over them. The way between the two wasn't sought, so the barrier may be higher."]}, "run_times": ["search over shapes, conformers and spins, with the learned potential OrbMol-v2, 4 runs (5 to 6 atoms): 10 to 22 s each on 4 vCPUs (AMD EPYC, Intel Xeon).", "ωB97X-D3(BJ) relaxations and vibrations, and single points in four functionals, in PySCF, 2 runs (6 atoms): 228 to 356 s each on 8 vCPUs (AMD EPYC).", "ωB97X-D3(BJ) relaxations and vibrations, and single points in four functionals, in PySCF, 2 runs (5 atoms): 24 to 82 s each on 4 vCPUs (AMD EPYC).", "search for a reaction's path, with the learned potential OrbMol-v2, 2 runs (11 atoms): 204 to 347 s each on 16 vCPUs (AMD EPYC).", "ωB97X-D3(BJ) saddle search and vibrations, and single points in four functionals, in PySCF (11 atoms): 4,795 s on 8 vCPUs (AMD EPYC).", "CCSD(T) in a triple-zeta basis, and MP2 in that and a quadruple-zeta one, in PySCF (11 atoms): 3,656 s on 32 vCPUs (Intel Xeon).", "CCSD(T) in a triple-zeta basis, and MP2 in that and a quadruple-zeta one, in PySCF, 2 runs (6 atoms): 477 to 892 s each on 8 vCPUs (AMD EPYC).", "CCSD(T) in a triple-zeta basis, and MP2 in that and a quadruple-zeta one, in PySCF, 2 runs (5 atoms): 41 to 44 s each on 4 vCPUs (AMD EPYC)."]}